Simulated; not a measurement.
{"material": "Pnma YFeO₃(001) on P-4m2 Si₃Ge(112) [diamond structure (110)]", "family": "junctions of semiconductors and insulators", "design": {"substrate": "Si3Ge", "film": "YFeO3", "fit": 1}, "method": "One abrupt interface between two stoichiometric slabs in vacuum, at 0 K, with the film strained to the substrate. Indices are on the axes of each space group's standard setting. Each crystal was relaxed beforehand in r²SCAN+rVV10 in VASP. The learned potential PET-MAD ranked its faces and endings, and with D3 chose the arrangement, and but for magnetic metals and some other magnets set the film's thinning and inner displacements and each slab's far face, which DFT holds as they are. r²SCAN+rVV10 in our DFT code (PAW, 480 eV, dipole correction) relaxed up to 6 Å on each side of the interface, and the same atoms of each slab alone, for up to three pairs of endings. The values are those of the pair with the highest work of separation less the cost of its two cuts, which is the potential's less what the bare slabs gain in DFT. Band edges are those of the unstrained bulk crystals in HSE06, plus any spin–orbit shift from r²SCAN in VASP, lined up by the atoms' potentials in each slab's middle, and followed to the interface along any field there.", "check_against_measurements": {"summary": "The valence offsets were compared with published measurements on 103 pairs, whatever face was measured, and the conduction offsets on 40, many of them derived from measured gaps. They were 0.91 and 0.93 eV off (root mean square). Half of the valence offsets were within 0.38 eV, but 19 missed by over 1 eV, and the worst by 3.9 eV. Sorted afterwards, those with a face that is said to be made neutral by a partly filled plane, or with a warning of a field, did no better than predicting no change, and those with a gap of over 6 eV were about 1.2 eV off. The work and the dipole are unchecked. About a fifth of the library was added after this comparison: most of its magnets, ordered alloys and semimetals, every crystal of over 24 atoms, and those with Pr, Nd or a noble gas.", "properties": {"valence offset": {"bar": "missed, with a mean error in a change of 0.92 eV, against a bar of 0.35 and 1.76 for predicting no change", "least_change_taken_as_resolved": "0.95 eV"}, "conduction offset": {"bar": "missed, with a mean error in a change of 0.70 eV, against a bar of 0.35 and 1.42 for predicting no change", "least_change_taken_as_resolved": "0.95 eV"}}}, "warnings": ["HSE06 can miss a magnet's gap by over 1 eV. It makes those of iron(III)'s and chromium(III)'s oxides too wide, and those of manganese(II)'s compounds too narrow.", "Si₃Ge is a small ordered cell, which stands for a crystal whose mixed atoms are usually disordered. Its gap and band edges may differ from a random one's by a few tenths of an eV.", "Nothing tests how far the two crystals would react in time, or whether this interface could be grown. Other faces, endings or oxygen contents can give very different values."], "caution": "Some of these results are doubtful; see the notes after them.", "substrate": {"formula": "Si3Ge", "space_group": "P-4m2", "lattice_lengths_A": [3.868, 3.868, 5.496], "face": "(112)", "cells_in_the_ending": 1, "outer_planes_before_relaxing": "Si₃Ge, Si₃Ge at 2.0 Å", "on_the_relaxed_bare_face": "each element's outermost atom lies at a depth of 0.0 Å for Ge and 0.3 Å for Si", "hse06_gap_eV": 0.82, "r2scan_rvv10_gap_without_spin_orbit_coupling_eV": 0.47, "spin_orbit_coupling_included": true, "bare_ionisation_energy_eV": 5.23, "bare_electron_affinity_eV": 4.41}, "film": {"formula": "YFeO3", "space_group": "Pnma", "lattice_lengths_A": [5.588, 7.568, 5.253], "face": "(001)", "cells_in_the_ending": 1, "outer_planes_before_relaxing": "O₂, O at 0.4 Å, Y₂Fe₂ at 1.0 Å, O at 1.6 Å", "on_the_relaxed_bare_face": "each element's outermost atom lies at a depth of 0.0 Å for O, 0.7 Å for Y and 0.9 Å for Fe", "space_group_note": "The group is that without the spins. The cell was relaxed in a magnetic order of lower symmetry.", "note": "The lattice lengths are the unstrained crystal's, and the bare levels the strained film's.", "hse06_gap_eV": 3.63, "r2scan_rvv10_gap_without_spin_orbit_coupling_eV": 1.64, "spin_orbit_coupling_included": false, "bare_ionisation_energy_eV": 6.49, "bare_electron_affinity_eV": 2.86}, "fit": "1 cell of YFeO₃(001) on 1 of Si₃Ge(112), with [100] along [1-10], in 42.4 Å² and 142 atoms; the film is strained by +2.5% and −2.1% in the plane and −0.1% along its normal", "values": {"valence_offset_eV": -2.63, "conduction_offset_eV": 0.18, "work_of_separation_J_per_m2": 2.06, "shortest_distance_across_A": 1.73, "interface_dipole_eV": -1.36, "alignment": "straddling (type I), with the lower conduction edge in Si₃Ge and the higher valence edge in Si₃Ge"}, "standard_errors": {"valence_offset_eV": 0.2, "conduction_offset_eV": 0.2, "interface_dipole_eV": 0.2}, "definitions": {"valence_offset_eV": "The film's valence edge less the substrate's.", "conduction_offset_eV": "The film's conduction edge less the substrate's.", "work_of_separation_J_per_m2": "The energy to part the interface into two relaxed slabs, with the film still strained.", "shortest_distance_across_A": "The shortest distance between an atom of the substrate and one of the film.", "interface_dipole_eV": "How far joining raises the film's levels against the substrate's, from where a common vacuum level puts them.", "standard_errors": "Rough allowances for tied endings, a field in a slab, charge in r²SCAN's bands or a semimetal's gap on the k-mesh. They aren't statistical, and leave out the method's own error."}, "search": ["the learned potential PET-MAD, with D3's dispersion, relaxed 32 placings, and has a work of separation of 2.06 J/m² for this one", "Si₃Ge ends, before relaxing and in one cell of its face, in Si₃Ge, Si₃Ge at 2.0 Å", "YFeO₃ ends, before relaxing and in one cell of its face, in O₂, O at 0.4 Å, Y₂Fe₂ at 1.0 Å, O at 1.6 Å", "Si₃Ge's indices are on its ordered cell's axes, and its (112) is the (110) face of its parent diamond structure", "the far face of Si₃Ge, away from the interface, is capped with hydrogen, which the count of atoms includes", "the potential has no spin, and was given Ga in place of Fe"], "other_endings": [], "bonding": "shortest distance across 1.73 Å (O–Si, the film's atom first); contacts within 1.17 times their covalent radii and 0.7 Å of both atoms' shortest: O–Si 4.7 per nm² at 1.73 Å, Y–Si 2.4 per nm² at 3.03 Å, Y–Ge 2.4 per nm² at 3.05 Å", "magnetism": ["bulk YFeO₃ is antiferromagnetic, with 4.0 µB on Fe, which came lowest from 4 collinear starts in VASP's r²SCAN before it was relaxed, by 82 meV for each magnetic atom; longer and non-collinear orders weren't tried, and the real crystal's may differ", "in our DFT code's spheres, which differ from VASP's, its magnetic atoms nearest the interface have 3.6 µB on Fe, against 3.6 µB on Fe at the bare face; inside the slab they have 3.8 µB on Fe", "YFeO₃'s cells are counted as magnetic ones, and its slab's moments needn't cancel", "YFeO₃'s edges leave out spin–orbit coupling", "with spins started as in the bulk, the joined cell has 0.0 µB, and its parts 0.0"], "moments_of_the_structures_atoms_bohr_magnetons": [-0.0, -0.0, 0.0, -0.0, 0.0, -0.0, -0.0, -0.0, -0.0, -0.0, -0.0, -0.0, -0.0, -0.0, -0.0, 0.0, -0.0, -0.0, 0.0, -0.0, 0.0, -0.0, -0.0, -0.0, -0.0, 0.0, -0.0, -0.0, -0.0, -0.0, -0.0, 0.0, -0.0, -0.0, 0.0, -0.0, 0.0, -0.0, -0.0, -0.0, -0.0, 0.0, -0.0, -0.0, 0.0, -0.0, -0.0, -0.0, -0.0, -0.0, 0.0, -0.0, -0.17, 0.17, 0.0, 0.0, 3.62, -3.62, -0.0, -0.0, 0.03, -0.03, -0.06, 0.06, 0.0, -0.0, -3.74, 3.74, -0.0, -0.0, -0.0, 0.0, 0.0, -0.0, 0.0, -0.0, 3.78, -3.78, -0.0, -0.0, 0.01, -0.01, -0.01, 0.01, -0.0, -0.0, -3.79, 3.79, 0.0, 0.0, -0.01, 0.01, 0.01, -0.01, 0.0, -0.0, 3.79, -3.79, -0.0, -0.0, 0.01, -0.01, -0.01, 0.01, 0.0, -0.0, -3.79, 3.79, 0.0, 0.0, -0.01, 0.01, 0.01, -0.01, -0.0, 0.0, 3.78, -3.78, 0.0, -0.0, -0.0, 0.0, 0.0, -0.01, -0.0, -0.0, -3.76, 3.76, 0.0, 0.0, -0.06, 0.07, -0.03, 0.03, 0.01, -0.0, 3.61, -3.62, -0.0, 0.01, -0.07, 0.07], "structure": {"cell_A": [[5.47, 0.0, 0.0], [0.0, 7.754, 0.0], [0.0, 0.0, 60.48]], "symbols": "Si Ge Si Si Si Ge Si Si Si Ge Si Si Si Ge Si Si Si Ge Si Si Si Ge Si Si Si Ge Si Si Si Ge Si Si Si Ge Si Si Si Ge Si Si Si Ge Si Si Si Ge Si Si H H H H O O O Y Fe Fe Y O O O O O O Y Fe Fe Y O O O O O O Y Fe Fe Y O O O O O O Y Fe Fe Y O O O O O O Y Fe Fe Y O O O O O O Y Fe Fe Y O O O O O O Y Fe Fe Y O O O O O O Y Fe Fe Y O O O O O O Y Fe Fe Y O O O", "substrate_atoms": 52, "positions_from_the_learned_potential_A": [[1.41, 3.8, 7.99], [2.72, 5.78, 8.01], [2.72, 1.87, 8.03], [1.35, 7.72, 8.03], [4.11, 1.85, 9.91], [0.01, 3.82, 9.92], [5.47, 7.69, 9.94], [4.1, 5.77, 9.95], [1.37, 7.66, 11.85], [2.73, 1.87, 11.87], [2.74, 5.75, 11.87], [1.37, 3.84, 11.89], [4.1, 5.72, 13.78], [0.0, 7.68, 13.8], [0.0, 3.8, 13.8], [4.1, 1.89, 13.82], [1.37, 3.79, 15.72], [2.74, 5.75, 15.74], [2.74, 1.88, 15.74], [1.37, 7.71, 15.76], [4.1, 1.86, 17.66], [0.0, 3.82, 17.68], [0.0, 7.7, 17.68], [4.1, 5.78, 17.7], [1.37, 7.69, 19.6], [2.74, 1.89, 19.62], [2.74, 5.77, 19.62], [1.37, 3.85, 19.64], [4.1, 5.76, 21.54], [0.0, 7.72, 21.56], [0.0, 3.84, 21.56], [4.1, 1.92, 21.58], [1.37, 3.83, 23.48], [2.74, 5.79, 23.5], [2.74, 1.91, 23.5], [1.37, 7.75, 23.51], [4.09, 1.88, 25.42], [5.46, 3.84, 25.43], [5.47, 7.72, 25.42], [4.1, 5.81, 25.47], [1.32, 7.69, 27.36], [2.71, 1.89, 27.38], [2.71, 5.79, 27.37], [1.37, 3.86, 27.37], [4.16, 5.71, 29.27], [0.13, 7.7, 29.43], [0.13, 3.85, 29.33], [4.19, 1.95, 29.29], [0.53, 3.8, 6.79], [3.62, 5.8, 6.77], [3.58, 1.84, 6.8], [0.48, 7.72, 6.81], [1.02, 5.95, 53.71], [1.02, 1.71, 53.71], [4.83, 3.83, 53.23], [2.08, 7.71, 52.94], [4.85, 1.92, 52.79], [4.85, 5.74, 52.79], [1.62, 3.83, 52.91], [4.39, 7.71, 52.59], [3.09, 5.37, 51.88], [3.09, 2.29, 51.88], [0.3, 5.4, 51.14], [0.3, 2.25, 51.14], [1.74, 7.71, 50.8], [4.34, 3.83, 50.41], [1.98, 1.9, 50.25], [1.98, 5.76, 50.25], [5.03, 7.71, 50.15], [2.18, 3.83, 49.72], [3.6, 6.23, 49.23], [3.6, 1.43, 49.23], [0.88, 6.18, 48.65], [0.88, 1.48, 48.65], [4.89, 3.83, 48.21], [2.3, 7.71, 47.74], [4.69, 1.89, 47.65], [4.69, 5.77, 47.65], [1.6, 3.83, 47.55], [4.48, 7.71, 47.09], [3.02, 5.35, 46.64], [3.02, 2.31, 46.64], [0.29, 5.35, 46.03], [0.29, 2.31, 46.03], [1.75, 7.71, 45.58], [4.33, 3.83, 45.12], [1.95, 1.89, 45.02], [1.95, 5.77, 45.02], [5.04, 7.71, 44.93], [2.15, 3.83, 44.46], [3.61, 6.18, 44.01], [3.61, 1.48, 44.01], [0.88, 6.18, 43.41], [0.88, 1.48, 43.41], [4.89, 3.83, 42.96], [2.3, 7.71, 42.49], [4.69, 1.89, 42.4], [4.69, 5.77, 42.4], [1.6, 3.83, 42.3], [4.48, 7.71, 41.84], [3.02, 5.35, 41.39], [3.02, 2.31, 41.39], [0.29, 5.35, 40.78], [0.29, 2.31, 40.78], [1.75, 7.71, 40.34], [4.33, 3.83, 39.87], [1.95, 1.89, 39.78], [1.95, 5.77, 39.78], [5.04, 7.71, 39.68], [2.15, 3.83, 39.22], [3.61, 6.18, 38.77], [3.61, 1.48, 38.77], [0.88, 6.18, 38.16], [0.88, 1.48, 38.16], [4.89, 3.83, 37.71], [2.3, 7.71, 37.25], [4.69, 1.89, 37.15], [4.69, 5.77, 37.15], [1.6, 3.83, 37.06], [4.48, 7.71, 36.59], [3.03, 5.35, 36.17], [3.03, 2.31, 36.17], [0.34, 5.37, 35.53], [0.34, 2.29, 35.53], [1.76, 7.71, 34.95], [4.34, 3.83, 34.7], [1.98, 1.9, 34.53], [1.98, 5.76, 34.53], [4.98, 7.7, 34.46], [2.13, 3.83, 34.02], [3.74, 5.94, 33.7], [3.74, 1.72, 33.71], [1.11, 6.04, 32.67], [1.11, 1.62, 32.67], [4.98, 3.83, 32.44], [2.25, 7.71, 31.62], [4.75, 1.9, 32.11], [4.75, 5.77, 32.1], [1.86, 3.83, 31.83], [4.46, 7.71, 32.02], [3.28, 5.58, 30.79], [3.29, 2.09, 30.79]], "relaxed_positions_A": [[1.41, 3.8, 7.99], [2.72, 5.78, 8.01], [2.72, 1.87, 8.03], [1.35, 7.72, 8.03], [4.11, 1.85, 9.91], [0.01, 3.82, 9.92], [5.47, 7.69, 9.94], [4.1, 5.77, 9.95], [1.37, 7.66, 11.85], [2.73, 1.87, 11.87], [2.74, 5.75, 11.87], [1.37, 3.84, 11.89], [4.1, 5.72, 13.78], [0.0, 7.68, 13.8], [0.0, 3.8, 13.8], [4.1, 1.89, 13.82], [1.37, 3.79, 15.72], [2.74, 5.75, 15.74], [2.74, 1.88, 15.74], [1.37, 7.71, 15.76], [4.1, 1.86, 17.66], [0.0, 3.82, 17.68], [0.0, 7.7, 17.68], [4.1, 5.78, 17.7], [1.37, 7.69, 19.6], [2.74, 1.89, 19.62], [2.74, 5.77, 19.62], [1.37, 3.85, 19.64], [4.1, 5.76, 21.54], [0.0, 7.72, 21.56], [0.0, 3.84, 21.56], [4.1, 1.92, 21.58], [1.37, 3.83, 23.48], [2.74, 5.79, 23.5], [2.74, 1.91, 23.5], [1.37, 7.75, 23.51], [4.09, 1.88, 25.43], [5.46, 3.84, 25.43], [5.46, 7.72, 25.42], [4.1, 5.81, 25.47], [1.29, 7.7, 27.37], [2.7, 1.89, 27.39], [2.7, 5.8, 27.38], [1.36, 3.86, 27.39], [4.1, 5.71, 29.28], [0.07, 7.7, 29.44], [0.1, 3.86, 29.36], [4.14, 1.98, 29.31], [0.53, 3.8, 6.79], [3.62, 5.8, 6.77], [3.58, 1.84, 6.8], [0.48, 7.72, 6.81], [1.05, 5.95, 53.71], [1.05, 1.71, 53.71], [4.87, 3.83, 53.23], [2.12, 7.71, 52.95], [4.88, 1.92, 52.79], [4.88, 5.74, 52.79], [1.66, 3.84, 52.91], [4.43, 7.71, 52.59], [3.12, 5.37, 51.88], [3.12, 2.29, 51.88], [0.34, 5.4, 51.15], [0.34, 2.25, 51.15], [1.78, 7.71, 50.8], [4.38, 3.83, 50.42], [2.02, 1.9, 50.26], [2.02, 5.76, 50.26], [5.07, 7.71, 50.16], [2.21, 3.83, 49.72], [3.63, 6.23, 49.23], [3.63, 1.43, 49.23], [0.91, 6.19, 48.66], [0.91, 1.48, 48.66], [4.92, 3.83, 48.21], [2.34, 7.71, 47.74], [4.72, 1.89, 47.65], [4.72, 5.77, 47.65], [1.63, 3.83, 47.55], [4.52, 7.71, 47.09], [3.06, 5.36, 46.64], [3.05, 2.31, 46.64], [0.32, 5.36, 46.04], [0.32, 2.31, 46.03], [1.78, 7.71, 45.59], [4.37, 3.83, 45.12], [1.98, 1.89, 45.03], [1.98, 5.77, 45.03], [5.07, 7.71, 44.93], [2.19, 3.83, 44.47], [3.65, 6.19, 44.02], [3.65, 1.48, 44.02], [0.91, 6.19, 43.41], [0.91, 1.48, 43.41], [4.92, 3.83, 42.96], [2.34, 7.71, 42.5], [4.72, 1.89, 42.4], [4.72, 5.77, 42.4], [1.63, 3.83, 42.31], [4.52, 7.71, 41.84], [3.06, 5.36, 41.4], [3.05, 2.31, 41.4], [0.32, 5.36, 40.79], [0.32, 2.31, 40.79], [1.78, 7.71, 40.34], [4.37, 3.83, 39.88], [1.98, 1.89, 39.78], [1.98, 5.77, 39.78], [5.07, 7.71, 39.69], [2.19, 3.83, 39.22], [3.65, 6.19, 38.77], [3.65, 1.48, 38.77], [0.91, 6.19, 38.17], [0.91, 1.48, 38.17], [4.92, 3.83, 37.72], [2.34, 7.71, 37.25], [4.72, 1.89, 37.16], [4.72, 5.77, 37.16], [1.63, 3.83, 37.06], [4.52, 7.71, 36.6], [3.05, 5.34, 36.19], [3.05, 2.32, 36.19], [0.37, 5.35, 35.55], [0.38, 2.32, 35.56], [1.78, 7.71, 35.0], [4.37, 3.83, 34.67], [2.01, 1.9, 34.52], [2.02, 5.76, 34.52], [5.02, 7.7, 34.43], [2.16, 3.83, 34.0], [3.81, 5.92, 33.72], [3.81, 1.73, 33.74], [1.14, 6.09, 32.69], [1.14, 1.58, 32.68], [5.02, 3.82, 32.45], [2.24, 7.71, 31.58], [4.77, 1.89, 32.08], [4.78, 5.77, 32.05], [1.86, 3.83, 31.81], [4.42, 7.71, 32.05], [3.19, 5.57, 30.75], [3.2, 2.09, 30.76]], "largest_force_eV_per_A": 0.031}, "notes_on_the_results": {"warnings": ["Alone, the slab of Si₃Ge has states deep in its gap, as a face that isn't fully reconstructed does. Its bare levels, the dipole and the work may therefore be far from a real surface's, and so may the line-up where the crystals hardly bond.", "In r²SCAN's narrower gaps the two crystals' bands overlap, so charge that passes between them may make the offsets too small."]}, "run_times": ["structure search with the learned potential PET-MAD and D3 (142 atoms): 313 s on 16 vCPUs (AMD EPYC).", "r²SCAN+rVV10 potentials and edges of a bulk crystal in our DFT code, 2 runs (4 to 20 atoms): 4 to 20 s each on 16 vCPUs (AMD EPYC, Intel Xeon).", "HSE06 band edges of a bulk crystal in our DFT code, 2 runs (4 to 20 atoms): 7 to 21 s each on 16 vCPUs (AMD EPYC).", "r²SCAN+rVV10 relaxation of a slab in our DFT code, 3 runs (52 to 142 atoms): 166 to 1,071 s each on 16 vCPUs (Intel Xeon).", "r²SCAN+rVV10 single point of a slab in our DFT code (142 atoms): 257 s on 60 vCPUs (Intel Xeon).", "r²SCAN+rVV10 single point of a slab in our DFT code, 2 runs (52 to 90 atoms): 25 to 113 s each on 16 vCPUs (AMD EPYC, Intel Xeon)."]}